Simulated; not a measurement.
{"series": "Selective deposition: HfCl₄ [hafnium tetrachloride] on a layer of ethanedithiol [1,2-ethanedithiol] on each surface", "what_changes": "the surface", "about": "These values are gathered from the members' own records, and the series may have further members that aren't given here. A pair of members is compared in the methods that have both. The methods disagree on it if two put it in opposite orders, each by more than any stated margin, and it's otherwise too close to tell if one is within that margin. Signs are counted likewise. A percentage is null where the mean size is within the margin. Agreement between methods doesn't show that they're right.", "quantities": [{"quantity": "the whole precursor's adsorption energy on the full layer, in eV", "methods_and_checks": ["Plane-wave PAW DFT on slabs in the DFT code. Learned potentials proposed the structures, r²SCAN+rVV10 converged them, and any other method is a single point on those. Energies have no zero-point terms. Each member has the fastest of its searched reactions, by transition-state theory at 250 °C and 10 Pa, so the sort can change along the series. A product can fall back until its by-product leaves, or until a further step uses it up, which is assumed to take a second. An H atom that splits off an arriving molecule on a metal is assumed not to return. The layer is one packing in a small periodic cell, on an ideal slab, and a missing molecule repeats in every cell. A real layer has a range of gaps, and boundaries and dirt, and can spread aside to make room. A co-reactant can also change it, as by hydrolysing a silane's remaining ligands. So these numbers don't say whether a real film grows. No barrier in a layer has been checked against a measurement. Forty cases on layers were searched again, from another seed and with twice the effort. In r²SCAN+rVV10, 76 bound states moved by 0.06 eV on average (5% of the binding), and three were lower by 0.2 to 0.9 eV. 126 reactions' tops moved by 0.15 eV (13% of their mean distance from the gas's level): 12 were lower by 0.2 to 1.3 eV, and 14 higher by 0.2 to 1.0. So the fastest rate at 250 °C moved over a hundredfold on 17 of 75 faces. Both searches share their potentials and their rules for sites, and can miss the same path. These are calculated steps on ideal slabs, and no forecast of whether or where a film grows, even where the methods agree. A rule that we built on such steps called 22 of 50 published cases of selective deposition rightly (44%), where always saying “no selectivity” gets 25."], "members": [{"member": "amorphous HfO₂ with 6.7 OH per nm²", "r²SCAN+rVV10": -1.14, "rev-vdW-DF2": -1.0, "optB88-vdW": -1.2, "HSE06-D3(BJ)": -1.27, "ωB97M-V": -1.26}, {"member": "amorphous Si₃N₄ with 4.3 NH₂ and 4.3 NH per nm²", "r²SCAN+rVV10": -1.26, "rev-vdW-DF2": -1.08, "optB88-vdW": -1.26, "HSE06-D3(BJ)": -1.33, "ωB97M-V": -1.31}, {"member": "bare Cu(111)", "r²SCAN+rVV10": -0.72, "rev-vdW-DF2": -0.65, "optB88-vdW": -0.82}, {"member": "bare W(110)", "note": "It binds more strongly beyond a barrier to its entry.", "r²SCAN+rVV10": -0.82, "rev-vdW-DF2": -0.66, "optB88-vdW": -0.85}]}, {"quantity": "the energy of the fastest reaction's top on the full layer, from the reactants, in eV", "methods_and_checks": ["Plane-wave PAW DFT on slabs in the DFT code. Learned potentials proposed the structures, r²SCAN+rVV10 converged them, and any other method is a single point on those. Energies have no zero-point terms. Each member has the fastest of its searched reactions, by transition-state theory at 250 °C and 10 Pa, so the sort can change along the series. A product can fall back until its by-product leaves, or until a further step uses it up, which is assumed to take a second. An H atom that splits off an arriving molecule on a metal is assumed not to return. The layer is one packing in a small periodic cell, on an ideal slab, and a missing molecule repeats in every cell. A real layer has a range of gaps, and boundaries and dirt, and can spread aside to make room. A co-reactant can also change it, as by hydrolysing a silane's remaining ligands. So these numbers don't say whether a real film grows. No barrier in a layer has been checked against a measurement. Forty cases on layers were searched again, from another seed and with twice the effort. In r²SCAN+rVV10, 76 bound states moved by 0.06 eV on average (5% of the binding), and three were lower by 0.2 to 0.9 eV. 126 reactions' tops moved by 0.15 eV (13% of their mean distance from the gas's level): 12 were lower by 0.2 to 1.3 eV, and 14 higher by 0.2 to 1.0. So the fastest rate at 250 °C moved over a hundredfold on 17 of 75 faces. Both searches share their potentials and their rules for sites, and can miss the same path. These are calculated steps on ideal slabs, and no forecast of whether or where a film grows, even where the methods agree. A rule that we built on such steps called 22 of 50 published cases of selective deposition rightly (44%), where always saying “no selectivity” gets 25."], "members": [{"member": "amorphous HfO₂ with 6.7 OH per nm²", "note": "[C₂H₅S₂]* + HfCl₄ → Cl* + [C₂H₅S₂]HfCl₃, where the inhibitor's group is in square brackets.", "r²SCAN+rVV10": -0.6, "rev-vdW-DF2": -0.48, "optB88-vdW": -0.69, "HSE06-D3(BJ)": -0.79, "ωB97M-V": -0.79}, {"member": "amorphous Si₃N₄ with 4.3 NH₂ and 4.3 NH per nm²", "note": "[C₂H₄S₂]H* + HfCl₄ → [C₂H₄S₂]HfCl₃* + HCl, where the inhibitor's group is in square brackets.", "r²SCAN+rVV10": -0.12, "rev-vdW-DF2": -0.04, "optB88-vdW": -0.2, "HSE06-D3(BJ)": -0.26, "ωB97M-V": -0.13}, {"member": "bare Cu(111)", "note": "[C₂H₄S₂]H* + HfCl₄ → [C₂H₄S₂]HfCl₃* + HCl, where the inhibitor's group is in square brackets.", "r²SCAN+rVV10": 0.16, "rev-vdW-DF2": 0.22, "optB88-vdW": 0.05}]}, {"quantity": "the whole precursor's adsorption energy on the layer with one molecule missing, in eV", "methods_and_checks": ["Plane-wave PAW DFT on slabs in the DFT code. Learned potentials proposed the structures, r²SCAN+rVV10 converged them, and any other method is a single point on those. Energies have no zero-point terms. Each member has the fastest of its searched reactions, by transition-state theory at 250 °C and 10 Pa, so the sort can change along the series. A product can fall back until its by-product leaves, or until a further step uses it up, which is assumed to take a second. An H atom that splits off an arriving molecule on a metal is assumed not to return. The layer is one packing in a small periodic cell, on an ideal slab, and a missing molecule repeats in every cell. A real layer has a range of gaps, and boundaries and dirt, and can spread aside to make room. A co-reactant can also change it, as by hydrolysing a silane's remaining ligands. So these numbers don't say whether a real film grows. No barrier in a layer has been checked against a measurement. Forty cases on layers were searched again, from another seed and with twice the effort. In r²SCAN+rVV10, 76 bound states moved by 0.06 eV on average (5% of the binding), and three were lower by 0.2 to 0.9 eV. 126 reactions' tops moved by 0.15 eV (13% of their mean distance from the gas's level): 12 were lower by 0.2 to 1.3 eV, and 14 higher by 0.2 to 1.0. So the fastest rate at 250 °C moved over a hundredfold on 17 of 75 faces. Both searches share their potentials and their rules for sites, and can miss the same path. These are calculated steps on ideal slabs, and no forecast of whether or where a film grows, even where the methods agree. A rule that we built on such steps called 22 of 50 published cases of selective deposition rightly (44%), where always saying “no selectivity” gets 25."], "members": [{"member": "amorphous HfO₂ with 6.7 OH per nm²", "r²SCAN+rVV10": -1.29, "rev-vdW-DF2": -1.07, "optB88-vdW": -1.32, "HSE06-D3(BJ)": -1.54, "ωB97M-V": -1.55}, {"member": "amorphous Si₃N₄ with 4.3 NH₂ and 4.3 NH per nm²", "r²SCAN+rVV10": -1.23, "rev-vdW-DF2": -1.03, "optB88-vdW": -1.25, "HSE06-D3(BJ)": -1.55, "ωB97M-V": -1.48}, {"member": "bare Cu(111)", "r²SCAN+rVV10": -1.25, "rev-vdW-DF2": -1.1, "optB88-vdW": -1.27}, {"member": "bare W(110)", "r²SCAN+rVV10": -2.64, "rev-vdW-DF2": -2.33, "optB88-vdW": -2.3}]}, {"quantity": "the energy of the fastest reaction's top on the layer with one molecule missing, from the reactants, in eV", "methods_and_checks": ["Plane-wave PAW DFT on slabs in the DFT code. Learned potentials proposed the structures, r²SCAN+rVV10 converged them, and any other method is a single point on those. Energies have no zero-point terms. Each member has the fastest of its searched reactions, by transition-state theory at 250 °C and 10 Pa, so the sort can change along the series. A product can fall back until its by-product leaves, or until a further step uses it up, which is assumed to take a second. An H atom that splits off an arriving molecule on a metal is assumed not to return. The layer is one packing in a small periodic cell, on an ideal slab, and a missing molecule repeats in every cell. A real layer has a range of gaps, and boundaries and dirt, and can spread aside to make room. A co-reactant can also change it, as by hydrolysing a silane's remaining ligands. So these numbers don't say whether a real film grows. No barrier in a layer has been checked against a measurement. Forty cases on layers were searched again, from another seed and with twice the effort. In r²SCAN+rVV10, 76 bound states moved by 0.06 eV on average (5% of the binding), and three were lower by 0.2 to 0.9 eV. 126 reactions' tops moved by 0.15 eV (13% of their mean distance from the gas's level): 12 were lower by 0.2 to 1.3 eV, and 14 higher by 0.2 to 1.0. So the fastest rate at 250 °C moved over a hundredfold on 17 of 75 faces. Both searches share their potentials and their rules for sites, and can miss the same path. These are calculated steps on ideal slabs, and no forecast of whether or where a film grows, even where the methods agree. A rule that we built on such steps called 22 of 50 published cases of selective deposition rightly (44%), where always saying “no selectivity” gets 25."], "members": [{"member": "amorphous HfO₂ with 6.7 OH per nm²", "note": "O–H* + HfCl₄ → O–HfCl₃* + HCl.", "r²SCAN+rVV10": -0.33, "rev-vdW-DF2": -0.2, "optB88-vdW": -0.43, "HSE06-D3(BJ)": -0.54, "ωB97M-V": -0.41}, {"member": "amorphous Si₃N₄ with 4.3 NH₂ and 4.3 NH per nm²", "note": "[C₂H₄S₂]H* + HfCl₄ → [C₂H₄S₂]HfCl₃* + HCl, where the inhibitor's group is in square brackets. The full layer has an easier path, which does worse without the missing molecule.", "r²SCAN+rVV10": 0.19, "rev-vdW-DF2": 0.28, "optB88-vdW": 0.12, "HSE06-D3(BJ)": 0.1, "ωB97M-V": 0.24}, {"member": "bare Cu(111)", "note": "[C₂H₄S₂]H* + HfCl₄ → [C₂H₄S₂]HfCl₃* + HCl, where the inhibitor's group is in square brackets. Its top is a constrained structure, and no saddle. Its products apart lie higher still.", "r²SCAN+rVV10": -0.32, "rev-vdW-DF2": -0.19, "optB88-vdW": -0.32}, {"member": "bare W(110)", "note": "HfCl₄ → HfCl₃* + Cl*.", "r²SCAN+rVV10": -2.27, "rev-vdW-DF2": -1.98, "optB88-vdW": -1.97}]}]}